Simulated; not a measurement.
{"property": "how strain changes a point defect's energies", "host": "monoclinic ZrO2", "formula": "ZrO2", "defect": "Pt on a site of Zr", "symbol": "Pt_Zr", "method": "Plane-wave PAW DFT, in a supercell of 144 sites with one k-point away from Γ, Gaussian smearing of 0.01 eV and no symmetry, at 0 K and without vibrations, dispersion or spin–orbit coupling. Each charge starts from its own lowest site, structure and spin, which a search of many sites, rebonded shapes and random moves had found in r²SCAN and HSE06, without strain. HSE06 relaxed the atoms to 0.005 eV/Å without strain, and to 0.01 at each strain of the series. DD-r²SCAN and r²SCAN each moved the atoms again, without strain. Each method has its own lattice and elastic constants, and its cutoff's middle is 510 eV in HSE06, 570 eV in DD-r²SCAN and 570 eV in r²SCAN. DD-r²SCAN is a dielectric-dependent global hybrid on r²SCAN, whose 20.6% of exact exchange is the inverse of r²SCAN's optical permittivity. Each relaxed cell was searched for lower electronic states, with an open shell's net spin held. A strained one starts from the unstrained structure and magnetic order, so another form may come lower under strain. Dipoles come from the stress less the perfect supercell's, averaged over the defect's own symmetry. Charged formation energies have Kumagai and Oba's correction, with r²SCAN's static permittivity and its slope in the strain. Their dipoles take the band edge's own slope, in place of the program's estimated offset.", "known_error": "Against measurements, and as a share of their mean size, HSE06 missed the volumes of 12 dopants in Si, Ge, GaAs and diamond by 20% on average, the pressure shifts of 16 levels in Si, Ge, GaAs and InP by 19%, and the traceless dipoles of 6 defects in Si and diamond by 26%, with every clear sign right. Most of those levels' shifts are largely the band's own. No other host was checked, and so no oxide or nitride.", "definitions": "Strain and stress are positive in tension. The conventional cell's a lies along x and its b in the plane of x and y, and tensors are listed as xx, yy, zz, yz, xz and xy. The elastic dipole is minus the formation energy's slope in the strain, with the atoms' chemical potentials fixed. The relaxation volume is that energy's slope in the pressure, where 1 Å³ is 6.24 meV/GPa. It's the crystal's change of volume at a fixed number of sites. An atom's listed neighbours are only its nearest, and may leave out bonds that are over about a tenth longer. A charged defect's values depend on where its electrons go, and have the Fermi level tied to the valence band's top unless they name the conduction band. Where a strain splits either edge, dipoles and slopes take its mean, while the series takes the highest valence state and the lowest conduction one. Under biaxial strain the crystal is a film on the named plane with a free face, and under uniaxial stress a bar along the named direction with free sides, both by linear elasticity. The values hold only for the printed form and its copies under the host's symmetry. Any form on an unlike site or along an unlike bond wasn't strained, though it can lie close in energy and have slopes of the other sign.", "notes": ["By the search it can also take the charge -4 and +2, at which it wasn't strained.", "All the methods share a supercell and k-point that needn't have the host's symmetry. Where an unpaired electron has nearly equal orbitals to choose from, that can pick one or turn the dipole."], "host_crystal": {"space_group": "P2_1/c", "a_b_c_Å": {"HSE06": [5.15, 5.197, 5.323], "DD-r²SCAN": [5.135, 5.199, 5.305], "r²SCAN": [5.153, 5.225, 5.33]}, "β_in_HSE06_degrees": 99.6, "volume_per_atom_Å3": {"HSE06": 11.71, "DD-r²SCAN": 11.65, "r²SCAN": 11.8}, "bulk_modulus_GPa": {"HSE06": 203, "DD-r²SCAN": 185, "r²SCAN": 176}, "elastic_constants_in_HSE06_GPa": {"C11": 344, "C12": 177, "C13": 107, "C15": 45, "C22": 393, "C23": 170, "C25": -6, "C33": 293, "C35": 1, "C44": 87, "C46": -10, "C55": 92, "C66": 130}, "band_gap_eV": {"HSE06": 5.3, "DD-r²SCAN": 6.02, "r²SCAN": 4.15}, "gap_under_pressure_meV_per_GPa": {"HSE06": -3.6, "DD-r²SCAN": 1.9, "r²SCAN": 0.8}, "dipole_to_add_per_unit_charge_for_the_conduction_band_in_HSE06_eV": [0.1, 3.7, -3.5, 0.0, -2.1, 0.0]}, "states": [{"charge": 1, "net_spin_μB": 1, "structure_in_HSE06": {"point_group_within_0.04_Å": "1", "in_words": "One Pt has 6 O at 1.92 to 2.10 Å, and lies 0.31 Å from a site of Zr, which in the perfect crystal has 7 neighbours at a mean 2.15 Å. The host's other largest moves are O by 0.35 Å and O by 0.30 Å. The largest moments, in μB, are 0.58 on O and 0.29 on Pt.", "nearest_atoms_Å": ["Pt 0.00 0.00 0.00", "O -0.96 -1.38 0.93", "O -1.65 1.03 -0.08", "O -0.71 -0.82 -1.63", "O 1.07 1.38 -0.97", "O 1.59 -1.16 -0.60", "O 0.75 1.15 1.58", "O 1.36 -1.39 2.15"]}, "Bader_charges_and_volumes_in_HSE06": "Pt +1.83 e and 12.0 Å³; the perfect host's O -1.36 e and 12.7 Å³; the perfect host's Zr +2.73 e and 9.8 Å³", "elastic_dipole_eV": {"HSE06": [-1.5, -5.9, 5.7, -1.9, 4.3, -5.7], "DD-r²SCAN": [-1.4, -6.1, 5.3, -2.2, 4.2, -5.6], "r²SCAN": [-2.3, -5.6, 4.3, -1.1, 3.9, -6.3]}, "relaxation_volume_Å3": {"HSE06": 0.4, "DD-r²SCAN": 1.0, "r²SCAN": 0.2}, "relaxation_volume_with_the_Fermi_level_at_the_conduction_band_Å3": {"HSE06": -0.2, "DD-r²SCAN": 1.3, "r²SCAN": 0.3}, "slopes_of_the_formation_energy": {"meV_per_%_of_biaxial_strain": {"(0 0 1)": {"HSE06": 147, "DD-r²SCAN": 143, "r²SCAN": 136}}, "meV_per_%_of_strain_under_uniaxial_stress": {"[1 0 0]": {"HSE06": 21, "DD-r²SCAN": 11, "r²SCAN": 22}}}}, {"charge": 0, "net_spin_μB": 0, "structure_in_HSE06": {"point_group_within_0.1_Å": "1", "in_words": "One Pt has 6 O at 1.96 to 2.12 Å, and lies 0.31 Å from a site of Zr, which in the perfect crystal has 7 neighbours at a mean 2.15 Å. The host's other largest moves are O by 0.35 Å.", "nearest_atoms_Å": ["Pt 0.00 0.00 0.00", "O -1.69 0.99 -0.04", "O -0.72 -0.82 -1.63", "O 1.10 1.41 -0.97", "O -1.01 -1.49 0.95", "O 1.60 -1.17 -0.62", "O 0.75 1.17 1.60", "O 1.39 -1.37 2.13"]}, "Bader_charges_and_volumes_in_HSE06": "Pt +1.70 e and 12.5 Å³", "elastic_dipole_eV": {"HSE06": [-0.8, -6.8, 0.6, -0.4, 2.9, -5.8], "DD-r²SCAN": [-0.5, -7.4, 1.2, -0.5, 2.7, -5.9], "r²SCAN": [0.2, -6.3, 1.6, -0.4, 2.6, -5.6]}, "relaxation_volume_Å3": {"HSE06": -1.2, "DD-r²SCAN": -0.3, "r²SCAN": 0.1}, "slopes_of_the_formation_energy": {"meV_per_%_of_biaxial_strain": {"(0 0 1)": {"HSE06": 93, "DD-r²SCAN": 101, "r²SCAN": 86}}, "meV_per_%_of_strain_under_uniaxial_stress": {"[1 0 0]": {"HSE06": -4, "DD-r²SCAN": -12, "r²SCAN": -14}}}}, {"charge": -2, "net_spin_μB": 0, "structure_in_HSE06": {"point_group_within_0.1_Å": "1", "in_words": "One Pt has 4 O at 1.96 to 2.03 Å and 1 Zr at 2.86 Å, and lies 0.85 Å from a site of Zr, which in the perfect crystal has 7 neighbours at a mean 2.15 Å. The host's other largest moves are O by 0.32 Å.", "nearest_atoms_Å": ["Pt 0.00 0.00 0.00", "O -0.88 -1.75 -0.17", "O 1.02 1.60 0.65", "O -1.49 0.96 -0.95", "O 1.48 -1.09 0.87", "Zr -0.19 -2.21 1.80", "O 2.10 -1.29 -1.96"]}, "Bader_charges_and_volumes_in_HSE06": "Pt +0.94 e and 16.9 Å³", "elastic_dipole_eV": {"HSE06": [9.8, 11.2, -0.3, 2.4, -3.8, 3.0], "DD-r²SCAN": [9.9, 10.0, 1.1, 2.3, -3.7, 3.0], "r²SCAN": [9.5, 9.3, 1.2, 2.4, -3.6, 2.8]}, "relaxation_volume_Å3": {"HSE06": 4.7, "DD-r²SCAN": 5.2, "r²SCAN": 5.4}, "relaxation_volume_with_the_Fermi_level_at_the_conduction_band_Å3": {"HSE06": 5.9, "DD-r²SCAN": 4.6, "r²SCAN": 5.1}, "slopes_of_the_formation_energy": {"meV_per_%_of_biaxial_strain": {"(0 0 1)": {"HSE06": -229, "DD-r²SCAN": -201, "r²SCAN": -189}}, "meV_per_%_of_strain_under_uniaxial_stress": {"[1 0 0]": {"HSE06": -73, "DD-r²SCAN": -74, "r²SCAN": -75}}}}], "levels": [{"transition": "(+1/0)", "above_the_valence_band_eV": {"HSE06": 0.87, "DD-r²SCAN": 1.21, "r²SCAN": 0.38}, "growth_of_its_distance_from_the_valence_band_meV_per_GPa": {"HSE06": -10, "DD-r²SCAN": -8, "r²SCAN": -1}, "growth_of_its_distance_from_the_conduction_band_meV_per_GPa": {"HSE06": 6, "DD-r²SCAN": 10, "r²SCAN": 2}}, {"transition": "(0/-2)", "above_the_valence_band_eV": {"HSE06": 2.93, "DD-r²SCAN": 3.3, "r²SCAN": 2.23}, "growth_of_its_distance_from_the_valence_band_meV_per_GPa": {"HSE06": 18, "DD-r²SCAN": 17, "r²SCAN": 16}, "growth_of_its_distance_from_the_conduction_band_meV_per_GPa": {"HSE06": -22, "DD-r²SCAN": -15, "r²SCAN": -16}}], "agreement_of_the_methods": "Each of the defect's volumes and slopes has 3 methods. Of the 15 that aren't close to zero, they differ on the sign of 2 (the volume of the charge +1 at the conduction band and the volume of the charge 0), and their range is a median 30% of the largest size. They agree on the order of the charges' volumes.", "series_in_HSE06": {"hydrostatic_pressure": {"volume_change_%": [-1.5, 0.0, 1.5], "pressure_GPa": [2.91, 0.0, -3.05], "band_gap_eV": [5.294, 5.296, 5.311], "charge_+1": {"change_in_formation_energy_meV": [7, 0, -14], "the_same_at_the_conduction_band_meV": [5, 0, 1], "mean_distance_from_Pt_to_its_6_nearest_O_Å": [1.99, 1.995, 2.001]}, "charge_0": {"change_in_formation_energy_meV": [-16, 0, 24], "mean_distance_from_Pt_to_its_6_nearest_O_Å": [2.024, 2.03, 2.037]}, "charge_-2": {"change_in_formation_energy_meV": [95, 0, -89], "mean_distance_from_Pt_to_its_4_nearest_O_Å": [1.998, 2.004, 2.009]}, "(+1/0)_above_the_valence_band_eV": [0.848, 0.87, 0.908], "(0/-2)_above_the_valence_band_eV": [2.985, 2.93, 2.874]}, "biaxial_strain_on_(0 0 1)": {"strain_%": [-2.0, -1.0, 0.0, 1.0, 2.0], "stress_GPa": [-8.19, -4.09, 0.0, 3.97, 7.74], "volume_change_per_unit_strain": 1.05, "band_gap_eV": [5.553, 5.396, 5.296, 5.226, 5.17], "rise_of_the_valence_top_beyond_its_mean_slope_meV": [-42, -12, 0, -10, -36], "charge_+1": {"change_in_formation_energy_meV": [-363, -166, 0, 127, 218], "the_same_at_the_conduction_band_meV": [-106, -66, 0, 57, 92], "mean_distance_from_Pt_to_its_6_nearest_O_Å": [1.98, 1.988, 1.995, 2.003, 2.009]}, "charge_0": {"change_in_formation_energy_meV": [-196, -98, 0, 87, 159], "mean_distance_from_Pt_to_its_6_nearest_O_Å": [2.014, 2.022, 2.03, 2.038, 2.045]}, "charge_-2": {"change_in_formation_energy_meV": [561, 255, 0, -210, -386], "mean_distance_from_Pt_to_its_4_nearest_O_Å": [1.988, 1.996, 2.004, 2.012, 2.021]}, "(+1/0)_above_the_valence_band_eV": [1.037, 0.939, 0.87, 0.83, 0.812], "(0/-2)_above_the_valence_band_eV": [3.309, 3.106, 2.93, 2.782, 2.657]}, "uniaxial_stress_along_[1 0 0]": {"strain_%": [-1.0, 0.0, 1.0], "stress_GPa": [-2.3, 0.0, 2.43], "volume_change_per_unit_strain": 0.47, "band_gap_eV": [5.296, 5.296, 5.285], "charge_+1": {"change_in_formation_energy_meV": [-20, 0, 18], "the_same_at_the_conduction_band_meV": [-20, 0, 7], "mean_distance_from_Pt_to_its_6_nearest_O_Å": [1.994, 1.995, 1.998]}, "charge_0": {"change_in_formation_energy_meV": [5, 0, -3], "mean_distance_from_Pt_to_its_6_nearest_O_Å": [2.029, 2.03, 2.032]}, "charge_-2": {"change_in_formation_energy_meV": [68, 0, -79], "mean_distance_from_Pt_to_its_4_nearest_O_Å": [2.002, 2.004, 2.005]}, "(+1/0)_above_the_valence_band_eV": [0.895, 0.87, 0.849], "(0/-2)_above_the_valence_band_eV": [2.962, 2.93, 2.892]}}, "run_times": ["HSE06 relaxation and search for lower states of the perfect supercell, in the DFT code (144 atoms): 37 s on one H200.", "HSE06 relaxation and search for lower states, in the DFT code, 3 runs (144 atoms): 35 to 42 s each on one H100.", "HSE06 relaxations and searches for lower states under strain of the perfect supercell, in the DFT code, 2 runs (144 atoms): 54 to 107 s each on one H100.", "HSE06 relaxations and searches for lower states under strain of the perfect supercell, in the DFT code (144 atoms): 51 s on one H200.", "HSE06 relaxations and searches for lower states under strain, in the DFT code, 3 runs (144 atoms): 220 to 274 s each on one H100.", "DD-r²SCAN relaxation and search for lower states of the perfect supercell, in the DFT code (144 atoms): 49 s on one H200.", "DD-r²SCAN relaxation and search for lower states, in the DFT code, 3 runs (144 atoms): 47 to 77 s each on one H100.", "r²SCAN relaxation and search for lower states of the perfect supercell, in the DFT code (144 atoms): 147 s on 8 vCPUs (AMD EPYC).", "r²SCAN relaxation and search for lower states, in the DFT code, 3 runs (144 atoms): 803 to 1,176 s each on 8 vCPUs (Intel Xeon)."]}